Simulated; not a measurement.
{"material": "Fddd TiSi₂(010) on Pnnm CaBr₂(110)", "family": "metals on semiconductors and insulators", "design": {"substrate": "CaBr2", "film": "TiSi2", "fit": 1}, "method": "One abrupt interface between two stoichiometric slabs in vacuum, at 0 K, with the film strained to the substrate. Indices are on the axes of each space group's standard setting. Each crystal was relaxed beforehand in r²SCAN+rVV10 in VASP. The learned potential PET-MAD ranked its faces and endings, and with D3 chose the arrangement, and but for magnetic metals and some other magnets set the film's thinning and inner displacements and each slab's far face, which DFT holds as they are. r²SCAN+rVV10 in our DFT code (PAW, 480 eV, dipole correction) relaxed up to 6 Å on each side of the interface, and the same atoms of each slab alone, for up to three pairs of endings. The values are those of the pair with the highest work of separation less the cost of its two cuts, which is the potential's less what the bare slabs gain in DFT. Band edges are those of the unstrained bulk crystals in HSE06, plus any spin–orbit shift from r²SCAN in VASP, lined up by the atoms' potentials in each slab's middle, and followed to the interface along any field there.", "check_against_measurements": {"summary": "The barriers were compared with published measurements on 249 pairs, whatever face was measured and with a pair's two barriers related by its measured gap, and were 0.45 eV off for electrons and 0.53 for holes (root mean square), with the largest misses on wide gaps. Their differences between two substrates under one metal beat predicting none, though for electrons only narrowly without the gaps of over 5 eV, but those between two metals on one substrate didn't: they were 0.44 eV off against 0.38, though 70% of those measured at 0.2 eV or more had the right sign. The works were compared with those of 62 pairs, mostly from liquid drops on ceramics or glass and then raised by 28% (the median by which the solid metals' calculated surface energies exceed their liquids' measured surface tensions), and were 0.76 J/m² too high on average, most of all on nitrides, SiC and diamond, and their differences were worse than predicting none (1.04 against 0.54 J/m²). The dipole is unchecked. Where two metals' barriers were calculated to differ by 0.65 eV or more, the measured difference was typically a third of that, so a ranking of metals is the calculation's, and may not hold in real contacts. The 25 electron barriers that were calculated at 0.6 eV or less, with 1.5 eV or more for holes, were 0.5 eV too low on average. About a fifth of the library was added after this comparison: most of its magnets, ordered alloys and semimetals, every crystal of over 24 atoms, and those with Pr, Nd or a noble gas. Eleven electron barriers with those metals, seven of them Cr's, were then 0.77 eV off, or 0.43 without Cr on BN, which was 2.2 eV too low. Three more were stopped unfinished.", "properties": {"electron barrier": {"bar": "missed, with an error in a change of substrate of 0.63 eV, against a bar of 0.40 and 1.31 for predicting no change", "least_change_taken_as_resolved": "0.65 eV"}, "hole barrier": {"bar": "missed, with an error in a change of substrate of 0.80 eV, against a bar of 0.40 and 1.71 for predicting no change", "least_change_taken_as_resolved": "0.8 eV"}}, "failed": {"a barrier's change between two metals on one substrate": "an error of 0.44 eV, against a bar of 0.40 and 0.38 for predicting no change", "work of separation": "an error in a change of 1.04 J/m², against a bar of 0.45 and 0.54 for predicting no change"}}, "known_limit": "Against measurements of liquid metals on crystals with a gap, this method's works of separation did worse than predicting no change. They are those of ideal, clean faces, and can be many times the measured ones, above all on diamond, SiC and nitrides.", "warnings": ["Nothing tests how far the two crystals would react in time, or whether this interface could be grown. Other faces, endings or oxygen contents can give very different values."], "caution": "Some of these results are doubtful; see the notes after them.", "substrate": {"formula": "CaBr2", "space_group": "Pnnm", "lattice_lengths_A": [6.596, 6.896, 4.333], "face": "(110)", "cells_in_the_ending": 1, "outer_planes_before_relaxing": "Br, Ca₂Br at 1.8 Å, Br at 2.1 Å", "on_the_relaxed_bare_face": "each element's outermost atom lies at a depth of 0.0 Å for Br and 1.7 Å for Ca", "hse06_gap_eV": 5.89, "r2scan_rvv10_gap_without_spin_orbit_coupling_eV": 5.06, "spin_orbit_coupling_included": true, "bare_ionisation_energy_eV": 8.13, "bare_electron_affinity_eV": 2.25}, "film": {"formula": "TiSi2", "space_group": "Fddd", "lattice_lengths_A": [4.777, 8.226, 8.508], "face": "(010)", "cells_in_the_ending": 1, "outer_planes_before_relaxing": "Si, Ti at 0.7 Å, Si at 1.4 Å, Si at 2.1 Å", "on_the_relaxed_bare_face": "each element's outermost atom lies at a depth of 0.0 Å for Si and 0.6 Å for Ti", "note": "The lattice lengths are the unstrained crystal's, and the bare levels the strained film's.", "bare_work_function_eV": 4.56}, "fit": "4 cells of TiSi₂(010) on 2 of CaBr₂(110), with [001] along [001], in 82.7 Å² and 120 atoms; the film is strained by +1.9% and −0.1% in the plane and −0.1% along its normal", "values": {"electron_barrier_eV": 2.55, "hole_barrier_eV": 3.33, "work_of_separation_J_per_m2": 0.45, "shortest_distance_across_A": 2.66, "interface_dipole_eV": -0.24}, "standard_errors": {}, "definitions": {"electron_barrier_eV": "The substrate's conduction edge less the Fermi level.", "hole_barrier_eV": "The Fermi level less the substrate's valence edge.", "work_of_separation_J_per_m2": "The energy to part the interface into two relaxed slabs, with the film still strained.", "shortest_distance_across_A": "The shortest distance between an atom of the substrate and one of the film.", "interface_dipole_eV": "How far joining raises the film's levels against the substrate's, from where a common vacuum level puts them."}, "search": ["the learned potential PET-MAD, with D3's dispersion, relaxed 32 placings, and has a work of separation of 0.60 J/m² for this one", "CaBr₂ ends, before relaxing and in one cell of its face, in Br, Ca₂Br at 1.8 Å, Br at 2.1 Å", "TiSi₂ ends, before relaxing and in one cell of its face, in Si, Ti at 0.7 Å, Si at 1.4 Å, Si at 2.1 Å"], "other_endings": [], "bonding": "shortest distance across 2.66 Å (Ti–Br, the film's atom first); contacts within 1.17 times their covalent radii and 0.7 Å of both atoms' shortest: Ti–Br 4.8 per nm² at 2.66–2.95 Å, Si–Ca 3.6 per nm² at 3.11–3.17 Å", "structure": {"cell_A": [[8.666, 0.0, 0.0], [0.0, 9.543, 0.0], [0.0, 0.0, 44.8]], "symbols": "Br Br Ca Ca Br Br Br Br Ca Ca Br Br Br Br Ca Ca Br Br Br Br Ca Ca Br Br Br Br Ca Ca Br Br Br Br Ca Ca Br Br Br Br Ca Ca Br Br Br Br Ca Ca Br Br Si Ti Si Si Ti Si Si Ti Si Si Ti Si Si Ti Si Si Ti Si Si Ti Si Si Ti Si Si Ti Si Si Ti Si Si Ti Si Si Ti Si Si Ti Si Si Ti Si Si Ti Si Si Ti Si Si Ti Si Si Ti Si Si Ti Si Si Ti Si Si Ti Si Si Ti Si Si Ti Si Si Ti Si", "substrate_atoms": 48, "positions_from_the_learned_potential_A": [[8.66, 9.34, 7.18], [2.17, 5.94, 8.41], [0.0, 4.18, 9.15], [2.16, 8.95, 8.92], [2.17, 2.34, 9.48], [8.67, 8.63, 10.91], [8.67, 4.7, 11.91], [2.17, 1.47, 13.53], [0.0, 9.12, 13.77], [2.17, 4.35, 13.77], [2.17, 7.22, 14.02], [0.0, 4.19, 15.67], [0.0, 9.49, 16.63], [2.17, 6.45, 18.29], [0.0, 4.56, 18.54], [2.17, 9.33, 18.54], [2.17, 2.67, 18.78], [8.66, 9.41, 20.44], [8.37, 5.01, 21.39], [3.12, 1.51, 24.38], [0.33, 0.5, 23.34], [1.85, 5.34, 23.29], [2.16, 8.01, 22.73], [0.14, 3.37, 24.42], [4.33, 9.34, 7.18], [6.5, 5.94, 8.41], [4.33, 4.18, 9.15], [6.5, 8.95, 8.92], [6.5, 2.34, 9.48], [4.33, 8.63, 10.91], [4.33, 4.7, 11.91], [6.5, 1.47, 13.53], [4.33, 9.12, 13.77], [6.5, 4.35, 13.77], [6.5, 7.22, 14.02], [4.33, 4.19, 15.67], [4.33, 9.49, 16.63], [6.5, 6.45, 18.29], [4.33, 4.56, 18.54], [6.5, 9.33, 18.54], [6.5, 2.67, 18.78], [4.43, 9.09, 20.45], [4.04, 4.46, 21.49], [6.4, 1.54, 22.72], [4.82, 8.86, 23.47], [6.27, 4.29, 23.37], [7.52, 7.52, 23.99], [4.35, 6.1, 24.49], [7.47, 2.32, 37.62], [5.74, 8.96, 37.03], [7.98, 0.51, 36.19], [5.78, 1.8, 35.84], [7.97, 2.98, 35.03], [5.78, 8.93, 34.28], [7.96, 0.59, 33.7], [5.79, 1.78, 33.01], [7.96, 2.97, 32.29], [5.79, 8.94, 31.68], [7.95, 0.59, 30.96], [5.78, 1.8, 30.25], [7.96, 2.97, 29.67], [5.76, 8.93, 29.03], [7.97, 5.38, 28.01], [5.75, 1.67, 27.73], [7.93, 2.95, 26.92], [5.56, 8.81, 26.52], [3.13, 4.7, 37.62], [1.41, 1.81, 37.03], [3.65, 2.89, 36.19], [1.45, 4.19, 35.84], [3.63, 5.36, 35.03], [1.45, 1.77, 34.28], [3.62, 2.98, 33.7], [1.46, 4.17, 33.01], [3.62, 5.36, 32.29], [1.46, 1.78, 31.68], [3.62, 2.98, 30.95], [1.47, 4.15, 30.23], [3.64, 5.35, 29.67], [1.43, 1.76, 28.86], [3.69, 7.7, 28.04], [1.5, 4.11, 27.75], [3.64, 5.34, 26.91], [0.56, 0.68, 26.4], [7.47, 7.09, 37.62], [5.74, 4.19, 37.03], [7.98, 5.28, 36.19], [5.78, 6.57, 35.84], [7.97, 7.75, 35.03], [5.78, 4.16, 34.28], [7.96, 5.36, 33.7], [5.79, 6.56, 33.01], [7.96, 7.75, 32.29], [5.79, 4.17, 31.68], [7.97, 5.36, 30.94], [5.79, 6.55, 30.22], [7.94, 7.73, 29.65], [5.81, 4.18, 28.96], [7.82, 0.59, 28.27], [5.85, 6.52, 27.7], [7.92, 7.8, 26.79], [5.53, 3.67, 26.45], [3.13, 9.48, 37.62], [1.41, 6.58, 37.03], [3.65, 7.67, 36.19], [1.45, 8.96, 35.84], [3.63, 0.59, 35.03], [1.45, 6.54, 34.28], [3.62, 7.75, 33.7], [1.46, 8.94, 33.01], [3.62, 0.59, 32.29], [1.46, 6.55, 31.68], [3.62, 7.75, 30.94], [1.44, 8.95, 30.26], [3.59, 0.6, 29.67], [1.47, 6.54, 28.99], [3.63, 2.97, 28.13], [1.59, 8.75, 27.81], [3.54, 0.64, 26.87], [1.21, 6.15, 26.45]], "relaxed_positions_A": [[8.66, 9.34, 7.18], [2.17, 5.94, 8.41], [0.0, 4.18, 9.15], [2.16, 8.95, 8.92], [2.17, 2.34, 9.48], [8.67, 8.63, 10.91], [8.67, 4.7, 11.91], [2.17, 1.47, 13.53], [0.0, 9.12, 13.77], [2.17, 4.35, 13.77], [2.17, 7.22, 14.02], [0.0, 4.19, 15.67], [0.0, 9.49, 16.63], [2.17, 6.45, 18.29], [0.0, 4.56, 18.54], [2.17, 9.33, 18.54], [2.17, 2.67, 18.78], [8.64, 9.45, 20.43], [8.34, 5.0, 21.34], [3.13, 1.49, 24.43], [0.25, 0.47, 23.39], [1.81, 5.35, 23.22], [2.12, 8.04, 22.71], [0.16, 3.34, 24.39], [4.33, 9.34, 7.18], [6.5, 5.94, 8.41], [4.33, 4.18, 9.15], [6.5, 8.95, 8.92], [6.5, 2.34, 9.48], [4.33, 8.63, 10.91], [4.33, 4.7, 11.91], [6.5, 1.47, 13.53], [4.33, 9.12, 13.77], [6.5, 4.35, 13.77], [6.5, 7.22, 14.02], [4.33, 4.19, 15.67], [4.33, 9.49, 16.63], [6.5, 6.45, 18.29], [4.33, 4.56, 18.54], [6.5, 9.33, 18.54], [6.5, 2.67, 18.78], [4.42, 9.07, 20.42], [4.05, 4.48, 21.46], [6.36, 1.56, 22.75], [4.78, 8.86, 23.46], [6.29, 4.36, 23.4], [7.46, 7.45, 23.94], [4.23, 6.1, 24.47], [7.48, 2.3, 37.69], [5.75, 8.94, 37.1], [8.0, 0.49, 36.26], [5.8, 1.78, 35.91], [7.98, 2.96, 35.11], [5.8, 8.91, 34.35], [7.97, 0.57, 33.78], [5.81, 1.76, 33.08], [7.97, 2.96, 32.37], [5.81, 8.92, 31.76], [7.97, 0.57, 31.0], [5.8, 1.76, 30.3], [7.98, 2.95, 29.73], [5.78, 8.92, 29.07], [7.99, 5.38, 28.06], [5.77, 1.7, 27.63], [7.97, 2.95, 26.93], [5.59, 8.87, 26.51], [3.15, 4.68, 37.69], [1.42, 1.79, 37.1], [3.67, 2.87, 36.26], [1.47, 4.17, 35.91], [3.65, 5.34, 35.11], [1.47, 1.75, 34.35], [3.64, 2.96, 33.78], [1.47, 4.15, 33.08], [3.64, 5.34, 32.37], [1.48, 1.76, 31.76], [3.65, 2.96, 30.99], [1.49, 4.12, 30.29], [3.67, 5.33, 29.72], [1.46, 1.75, 28.9], [3.74, 7.71, 28.08], [1.53, 4.11, 27.78], [3.66, 5.34, 26.96], [0.56, 0.67, 26.48], [7.48, 7.07, 37.69], [5.75, 4.17, 37.1], [8.0, 5.26, 36.26], [5.8, 6.55, 35.91], [7.98, 7.73, 35.11], [5.8, 4.14, 34.35], [7.97, 5.34, 33.78], [5.81, 6.54, 33.08], [7.97, 7.73, 32.37], [5.81, 4.15, 31.76], [7.99, 5.34, 30.97], [5.82, 6.53, 30.27], [7.97, 7.72, 29.68], [5.85, 4.17, 29.03], [7.81, 0.62, 28.34], [5.86, 6.52, 27.66], [7.92, 7.8, 26.83], [5.7, 3.91, 26.48], [3.15, 9.46, 37.69], [1.42, 6.56, 37.1], [3.67, 7.65, 36.26], [1.47, 8.94, 35.91], [3.65, 0.57, 35.11], [1.47, 6.52, 34.35], [3.64, 7.73, 33.78], [1.47, 8.92, 33.08], [3.64, 0.57, 32.37], [1.48, 6.53, 31.76], [3.65, 7.73, 30.97], [1.46, 8.92, 30.31], [3.61, 0.58, 29.69], [1.5, 6.53, 29.03], [3.7, 2.96, 28.16], [1.61, 8.71, 27.83], [3.53, 0.63, 26.91], [1.14, 6.07, 26.46]], "largest_force_eV_per_A": 0.042}, "notes_on_the_results": {"warnings": ["The joined cell has rearranged, moving an atom of Br in CaBr₂ by 1.7 Å and an atom of Si in TiSi₂ by 1.4 Å, and another search could end elsewhere."]}, "run_times": ["structure search with the learned potential PET-MAD and D3 (120 atoms): 185 s on 16 vCPUs (AMD EPYC).", "r²SCAN+rVV10 potentials and edges of a bulk crystal in our DFT code (6 atoms): 4 s on 16 vCPUs (AMD EPYC).", "HSE06 band edges of a bulk crystal in our DFT code (6 atoms): 7 s on 16 vCPUs (AMD EPYC).", "r²SCAN+rVV10 relaxation of a slab in our DFT code, 3 runs (48 to 120 atoms): 73 to 251 s each on 16 vCPUs (Intel Xeon).", "r²SCAN+rVV10 single point of a slab in our DFT code, 3 runs (48 to 120 atoms): 46 to 322 s each on 16 vCPUs (Intel Xeon)."]}